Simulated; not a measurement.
{"formula": "AcOAt", "space_group": "P4/nmm", "property": "band gap", "method": {"name": "HSE06, without phonons or spin–orbit coupling, but for the values that name the coupling", "program": "dft", "known_error": "We have no test against measurement on compounds of Po or At, and in our tests on 56 of Tl, Pb or Bi, HSE06 without spin–orbit coupling missed the measured gap by 0.5 eV on average, and was usually too wide."}, "notes": ["The change that spin–orbit coupling makes to the gap is from HSE06 made self-consistent with it.", "In our tests on 16 gaps under 4 eV, HSE06 with the coupling was 0.2 eV narrower than measured on average, and it can be 1 eV narrower in an ionic crystal.", "The remaining notes are on the crystal's structure and ground state.", "Nearly all the compounds of At from which the hull is built are copies of like elements' compounds, so a missing competing phase is likelier than usual.", "Spin–orbit coupling, left out unless a result names it, is strong in At. In our r²SCAN tests it raised four astatides' formation energies by 0.2 eV per At atom, lowered KAtF₄'s by as much, and narrowed the astatides' gaps by up to 0.9 eV."], "structure": {"origin_choice": 2, "cell": {"a": 4.321, "c": 9.51}, "sites": [["Ac", "2c", 0.25, 0.25, 0.1292], ["O", "2a", 0.75, 0.25, 0], ["At", "2c", 0.25, 0.25, 0.6602]], "relaxed_in": "r²SCAN+rVV10", "starting_structure": "a guess, made by putting other elements into another crystal's structure, with its cell estimated from like compounds, by learned potentials and a fit to DFT's volumes"}, "values": {"band_gap_eV": 4.06, "gap_type": "direct", "valence_top_at": "Γ", "conduction_bottom_at": "Γ", "least_direct_gap_eV": 4.06, "band_gap_with_spin_orbit_eV": 3.07, "least_direct_gap_with_spin_orbit_eV": 3.07}, "ground_state": {"method": "r²SCAN+rVV10", "program": "dft", "energy_above_hull_meV_per_atom": 0, "band_gap_eV": 3.77, "band_gap_with_spin_orbit_eV": 2.9, "magnetic_order": "none"}, "run_times": {"this_property": ["HSE06 single point with band energies (6 atoms, 36 k-points, bands at 3 k-points): 28 s on 16 vCPUs (Intel Xeon).", "HSE06 single point (6 atoms, 18 k-points): 10 s on 16 vCPUs (Intel Xeon).", "HSE06+SOC single point (6 atoms, 18 k-points): 2.0 min on 16 vCPUs (Intel Xeon).", "Together these used 42 vCPU-minutes."]}}